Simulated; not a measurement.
{"series": "Single impacts of H at 25 eV on bare monoclinic HfO₂(-111), along the normal", "what_changes": "the aim", "about": "These values are gathered from the members' own records, and the series may have further members that aren't given here. A pair of members is compared in the methods that have both. The methods disagree on it if two put it in opposite orders, each by more than any stated margin, and it's otherwise too close to tell if one is within that margin. Signs are counted likewise. A percentage is null where the mean size is within the margin. Agreement between methods doesn't show that they're right.", "quantities": [{"quantity": "the greatest kinetic energy of any of the slab's atoms, in eV", "methods_and_checks": ["Each value is from one trajectory of a neutral atom into a slab at rest, by Born–Oppenheimer dynamics in VASP in the functional that is named. It hasn't been checked against measurements."], "members": [{"member": "a point 0.1 Å from the highest Hf atom", "r²SCAN": 0.55, "PBEsol": 0.55, "RPBE": 0.54}, {"member": "point 1 of an evenly scattered sequence", "note": "Its own record lists a doubt.", "r²SCAN": 0.84}]}, {"quantity": "the potential energy at the step with the greatest force on the projectile, in eV", "methods_and_checks": ["Single points in VASP on structures from one r²SCAN trajectory for each member, counted from the slab at rest and the projectile far away. All the methods share those structures, and what an impact leaves is partly chance, so their agreement doesn't make a jump between members a trend. No such energy has been checked against a measurement."], "members": [{"member": "a point 0.1 Å from the highest Hf atom", "r²SCAN": 24.39, "r²SCAN+rVV10": 24.37, "PBEsol": 24.17, "RPBE": 24.68}, {"member": "point 1 of an evenly scattered sequence", "note": "Its own record lists a doubt.", "r²SCAN": 8.74, "r²SCAN+rVV10": 8.69, "PBEsol": 8.47, "RPBE": 8.99}], "agreement": {"margin": 0.2, "all methods": {"on_each_member's_sign": {"agree": 2, "disagree": 0}, "on_each_pair's_order": {"agree": 1, "disagree": 0}}, "r²SCAN+rVV10 against r²SCAN": {"on_each_member's_sign": {"agree": 2, "disagree": 0}, "on_each_pair's_order": {"agree": 1, "disagree": 0}, "mean_difference": -0.035, "mean_absolute_difference_as_percent_of_the_mean_size": 0.2, "mean_absolute_difference_in_changes_between_members_as_percent_of_their_mean_size": 0.2}, "PBEsol against r²SCAN": {"on_each_member's_sign": {"agree": 2, "disagree": 0}, "on_each_pair's_order": {"agree": 1, "disagree": 0}, "mean_difference": -0.245, "mean_absolute_difference_as_percent_of_the_mean_size": 1.5, "mean_absolute_difference_in_changes_between_members_as_percent_of_their_mean_size": 0.3}, "RPBE against r²SCAN": {"on_each_member's_sign": {"agree": 2, "disagree": 0}, "on_each_pair's_order": {"agree": 1, "disagree": 0}, "mean_difference": 0.27, "mean_absolute_difference_as_percent_of_the_mean_size": 1.6, "mean_absolute_difference_in_changes_between_members_as_percent_of_their_mean_size": 0.3}}}]}